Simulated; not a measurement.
{"property": "how strain changes a point defect's energies", "host": "rutile SnO2", "formula": "SnO2", "defect": "In on a site of Sn paired with Nb on a site of Sn", "symbol": "In_Sn–Nb_Sn", "method": "Plane-wave PAW DFT, in a supercell of 120 sites with one k-point away from Γ, Gaussian smearing of 0.01 eV and no symmetry, at 0 K and without vibrations, dispersion or spin–orbit coupling. Each charge starts from its own lowest site, structure and spin, which a search of many sites, rebonded shapes and random moves had found in r²SCAN and HSE06, without strain and with an older build. HSE06 relaxed the atoms to 0.005 eV/Å without strain, and to 0.01 at each strain of the series. DD-r²SCAN, r²SCAN and HSEsol each moved the atoms again, without strain. Each method has its own lattice and elastic constants, and its cutoff's middle is 510 eV in HSE06, 570 eV in DD-r²SCAN, 570 eV in r²SCAN and 570 eV in HSEsol. DD-r²SCAN is a dielectric-dependent global hybrid on r²SCAN, whose 24.3% of exact exchange is the inverse of r²SCAN's optical permittivity. G₀W₀ gives only the slope of the host's gap, on r²SCAN's orbitals and lattice and among 4×4×4 k-points, and warned that its gap or screening isn't converged. Each relaxed cell was searched for lower electronic states, with an open shell's net spin held. A strained one starts from the unstrained structure and magnetic order, so another form may come lower under strain. Dipoles come from the stress less the perfect supercell's, averaged over the defect's own symmetry. Charged formation energies have Kumagai and Oba's correction, with r²SCAN's static permittivity and its slope in the strain. Their dipoles take the band edge's own slope, in place of the program's estimated offset.", "known_error": "Against measurements, and as a share of their mean size, HSE06 missed the volumes of 12 dopants in Si, Ge, GaAs and diamond by 20% on average, the pressure shifts of 16 levels in Si, Ge, GaAs and InP by 19%, and the traceless dipoles of 6 defects in Si and diamond by 26%, with every clear sign right. Most of those levels' shifts are largely the band's own. No other host was checked, and so no oxide or nitride.", "definitions": "Strain and stress are positive in tension. The conventional cell's a lies along x and its b in the plane of x and y, and tensors are listed as xx, yy, zz, yz, xz and xy. The elastic dipole is minus the formation energy's slope in the strain, with the atoms' chemical potentials fixed. The relaxation volume is that energy's slope in the pressure, where 1 Å³ is 6.24 meV/GPa. It's the crystal's change of volume at a fixed number of sites. An atom's listed neighbours are only its nearest, and may leave out bonds that are over about a tenth longer. A charged defect's values depend on where its electrons go, and have the Fermi level tied to the valence band's top unless they name the conduction band. Where a strain splits either edge, dipoles and slopes take its mean, while the series takes the highest valence state and the lowest conduction one. Under biaxial strain the crystal is a film on the named plane with a free face, and under uniaxial stress a bar along the named direction with free sides, both by linear elasticity. The values hold only for the printed form and its copies under the host's symmetry. Any form on an unlike site or along an unlike bond wasn't strained, though it can lie close in energy and have slopes of the other sign.", "notes": ["All the methods share a supercell and k-point that needn't have the host's symmetry. Where an unpaired electron has nearly equal orbitals to choose from, that can pick one or turn the dipole.", "r²SCAN has no value for the charge +1, since a carrier spread over the supercell."], "host_crystal": {"space_group": "P4_2/mnm", "a_b_c_Å": {"HSE06": [4.755, 4.755, 3.188], "DD-r²SCAN": [4.721, 4.721, 3.172], "r²SCAN": [4.76, 4.76, 3.201], "HSEsol": [4.718, 4.718, 3.172]}, "volume_per_atom_Å3": {"HSE06": 12.01, "DD-r²SCAN": 11.78, "r²SCAN": 12.08, "HSEsol": 11.77}, "bulk_modulus_GPa": {"HSE06": 206, "DD-r²SCAN": 227, "r²SCAN": 203, "HSEsol": 220}, "elastic_constants_in_HSE06_GPa": {"C11": 259, "C12": 173, "C13": 155, "C33": 454, "C44": 101, "C66": 206}, "band_gap_eV": {"HSE06": 2.94, "DD-r²SCAN": 4.32, "r²SCAN": 1.78, "HSEsol": 3.08}, "gap_under_pressure_meV_per_GPa": {"HSE06": 55.0, "DD-r²SCAN": 53.7, "r²SCAN": 53.5, "HSEsol": 53.4, "G₀W₀": 69.0}, "dipole_to_add_per_unit_charge_for_the_conduction_band_in_HSE06_eV": [10.5, 10.5, 15.2, 0.0, 0.0, 0.0]}, "states": [{"charge": 1, "net_spin_μB": 1, "structure_in_HSE06": {"point_group_within_0.04_Å": "m", "in_words": "One Nb has 6 O at 1.90 to 2.04 Å, and lies on a site of Sn, which in the perfect crystal has 6 neighbours at a mean 2.06 Å. One In has 6 O at 2.09 to 2.27 Å, and lies 0.15 Å from a site of Sn, which in the perfect crystal has 6 neighbours at a mean 2.06 Å. The largest moments, in μB, are 0.84 on O.", "nearest_atoms_Å": ["Nb 0.06 -0.06 1.56", "In -0.06 0.06 -1.56", "O 0.98 -0.97 0.17", "O -0.92 0.91 0.21", "O 1.47 1.38 1.60", "O -1.37 -1.49 1.59", "O 0.95 -0.95 3.13", "O -0.86 0.86 3.13", "O -1.40 -1.54 -1.59", "O 1.53 1.42 -1.59", "O -0.91 0.90 -3.27", "O 1.00 -1.00 -3.26"]}, "Bader_charges_and_volumes_in_HSE06": "Nb +3.00 e and 8.8 Å³; In +2.05 e and 11.4 Å³; the perfect host's O -1.32 e and 13.1 Å³; the perfect host's Sn +2.64 e and 9.8 Å³", "elastic_dipole_eV": {"HSE06": [3.8, 3.8, 3.6, -0.4, 0.4, -5.8], "DD-r²SCAN": [4.6, 4.6, 4.6, -0.4, 0.4, -6.1], "HSEsol": [3.8, 3.8, 3.5, -0.4, 0.4, -5.5]}, "relaxation_volume_Å3": {"HSE06": 3.0, "DD-r²SCAN": 3.3, "HSEsol": 2.7}, "relaxation_volume_with_the_Fermi_level_at_the_conduction_band_Å3": {"HSE06": 11.8, "DD-r²SCAN": 11.9, "HSEsol": 11.3}, "slopes_of_the_formation_energy": {"meV_per_%_of_biaxial_strain": {"(0 0 1)": {"HSE06": -52, "DD-r²SCAN": -61, "HSEsol": -51}}, "meV_per_%_of_strain_under_uniaxial_stress": {"[1 0 0]": {"HSE06": -11, "DD-r²SCAN": -12, "HSEsol": -10}}}}, {"charge": 0, "net_spin_μB": 0, "structure_in_HSE06": {"point_group_within_0.1_Å": "mm2", "in_words": "One Nb has 6 O at 1.90 to 2.04 Å, and lies on a site of Sn, which in the perfect crystal has 6 neighbours at a mean 2.06 Å. One In has 6 O at 2.10 to 2.24 Å, and lies on a site of Sn, which in the perfect crystal has 6 neighbours at a mean 2.06 Å.", "nearest_atoms_Å": ["Nb 0.00 0.00 1.58", "In 0.00 0.00 -1.58", "O -0.94 0.94 0.22", "O 0.94 -0.94 0.22", "O 1.43 1.43 1.64", "O -1.43 -1.43 1.64", "O 0.91 -0.90 3.18", "O -0.91 0.91 3.17", "O -1.48 -1.49 -1.53", "O 1.48 1.49 -1.53", "O 0.95 -0.95 -3.23", "O -0.95 0.95 -3.23"]}, "Bader_charges_and_volumes_in_HSE06": "Nb +2.99 e and 8.8 Å³; In +2.05 e and 11.3 Å³", "elastic_dipole_eV": {"HSE06": [2.6, 2.6, 1.8, 0.0, 0.0, -0.9], "DD-r²SCAN": [3.3, 3.3, 2.6, 0.0, 0.0, -0.8], "r²SCAN": [2.7, 2.7, 1.9, 0.0, 0.0, -0.8], "HSEsol": [2.6, 2.6, 1.7, 0.0, 0.0, -0.9]}, "relaxation_volume_Å3": {"HSE06": 1.9, "DD-r²SCAN": 2.2, "r²SCAN": 2.0, "HSEsol": 1.8}, "slopes_of_the_formation_energy": {"meV_per_%_of_biaxial_strain": {"(0 0 1)": {"HSE06": -39, "DD-r²SCAN": -47, "r²SCAN": -41, "HSEsol": -41}}, "meV_per_%_of_strain_under_uniaxial_stress": {"[1 0 0]": {"HSE06": -8, "DD-r²SCAN": -9, "r²SCAN": -8, "HSEsol": -8}}}}], "levels": [{"transition": "(+1/0)", "above_the_valence_band_eV": {"HSE06": 0.24, "DD-r²SCAN": 0.86, "HSEsol": 0.16}, "growth_of_its_distance_from_the_valence_band_meV_per_GPa": {"HSE06": -7, "DD-r²SCAN": -7, "HSEsol": -6}, "growth_of_its_distance_from_the_conduction_band_meV_per_GPa": {"HSE06": 62, "DD-r²SCAN": 60, "HSEsol": 59}}], "agreement_of_the_methods": "Each of the defect's volumes and slopes has 3 to 4 methods. Of the 9 that aren't close to zero, they agree on every sign, and their range is a median 16% of the largest size. They agree on the order of the charges' volumes.", "series_in_HSE06": {"hydrostatic_pressure": {"volume_change_%": [-1.5, 0.0, 1.5], "pressure_GPa": [3.22, 0.0, -2.96], "band_gap_eV": [3.117, 2.944, 2.778], "charge_+1": {"change_in_formation_energy_meV": [57, 0, -57], "the_same_at_the_conduction_band_meV": [229, 0, -223], "mean_distance_from_Nb_to_its_6_nearest_O_Å": [1.979, 1.987, 1.994], "mean_distance_from_In_to_its_6_nearest_O_Å": [2.146, 2.158, 2.169]}, "charge_0": {"change_in_formation_energy_meV": [37, 0, -36], "mean_distance_from_Nb_to_its_6_nearest_O_Å": [1.981, 1.989, 1.996], "mean_distance_from_In_to_its_6_nearest_O_Å": [2.142, 2.154, 2.166]}, "(+1/0)_above_the_valence_band_eV": [0.222, 0.242, 0.262]}, "biaxial_strain_on_(0 0 1)": {"strain_%": [-2.0, -1.0, 0.0, 1.0, 2.0], "stress_GPa": [-6.99, -3.38, 0.0, 3.14, 6.02], "volume_change_per_unit_strain": 1.32, "band_gap_eV": [3.184, 3.058, 2.944, 2.844, 2.76], "rise_of_the_valence_top_beyond_its_mean_slope_meV": [-8, -2, 0, -2, -9], "charge_+1": {"change_in_formation_energy_meV": [99, 51, 0, -53, -109], "the_same_at_the_conduction_band_meV": [339, 165, 0, -153, -293], "mean_distance_from_Nb_to_its_6_nearest_O_Å": [1.975, 1.981, 1.987, 1.993, 1.999], "mean_distance_from_In_to_its_6_nearest_O_Å": [2.144, 2.151, 2.158, 2.164, 2.171]}, "charge_0": {"change_in_formation_energy_meV": [80, 40, 0, -38, -74], "mean_distance_from_Nb_to_its_6_nearest_O_Å": [1.977, 1.983, 1.989, 1.995, 2.001], "mean_distance_from_In_to_its_6_nearest_O_Å": [2.139, 2.146, 2.154, 2.161, 2.168]}, "(+1/0)_above_the_valence_band_eV": [0.223, 0.23, 0.242, 0.257, 0.277]}, "uniaxial_stress_along_[1 0 0]": {"strain_%": [-1.0, 0.0, 1.0], "stress_GPa": [-1.34, 0.0, 1.36], "volume_change_per_unit_strain": 0.27, "band_gap_eV": [2.968, 2.944, 2.923], "charge_+1": {"change_in_formation_energy_meV": [6, 0, -14], "the_same_at_the_conduction_band_meV": [30, 0, -35], "mean_distance_from_Nb_to_its_6_nearest_O_Å": [1.986, 1.987, 1.988], "mean_distance_from_In_to_its_6_nearest_O_Å": [2.156, 2.158, 2.159]}, "charge_0": {"change_in_formation_energy_meV": [8, 0, -8], "mean_distance_from_Nb_to_its_6_nearest_O_Å": [1.988, 1.989, 1.99], "mean_distance_from_In_to_its_6_nearest_O_Å": [2.152, 2.154, 2.155]}, "(+1/0)_above_the_valence_band_eV": [0.243, 0.242, 0.247]}}, "run_times": ["HSE06 relaxation and search for lower states of the perfect supercell, in the DFT code (120 atoms): 27 s on one H200.", "HSE06 relaxation and search for lower states, in the DFT code, 2 runs (120 atoms): 25 to 30 s each on one H100.", "HSE06 relaxations and searches for lower states under strain of the perfect supercell, in the DFT code, 2 runs (120 atoms): 42 to 43 s each on one H200.", "HSE06 relaxations and searches for lower states under strain of the perfect supercell, in the DFT code (120 atoms): 67 s on one H100.", "HSE06 relaxations and searches for lower states under strain, in the DFT code, 2 runs (120 atoms): 144 to 183 s each on one H100.", "DD-r²SCAN relaxation and search for lower states of the perfect supercell, in the DFT code (120 atoms): 31 s on one H200.", "DD-r²SCAN relaxation and search for lower states, in the DFT code, 2 runs (120 atoms): 34 to 41 s each on one H100.", "r²SCAN relaxation and search for lower states of the perfect supercell, in the DFT code (120 atoms): 69 s on 8 vCPUs (AMD EPYC).", "r²SCAN relaxation and search for lower states, in the DFT code, 2 runs (120 atoms): 195 to 252 s each on 8 vCPUs (AMD EPYC 9755).", "HSEsol relaxation and search for lower states of the perfect supercell, in the DFT code (120 atoms): 30 s on one H200.", "HSEsol relaxation and search for lower states, in the DFT code, 2 runs (120 atoms): 37 to 48 s each on one H100."]}